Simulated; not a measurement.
{"series": "The ideal strength of MAX-phase crystals in tension along [2 -1 -1 0]", "what_changes": "the crystal", "about": "These values are gathered from the members' own records, and the series may have further members that aren't given here. A pair of members is compared in the methods that have both. The methods disagree on it if two put it in opposite orders, each by more than any stated margin, and it's otherwise too close to tell if one is within that margin. Signs are counted likewise. A percentage is null where the mean size is within the margin. Agreement between methods doesn't show that they're right.", "quantities": [{"quantity": "the peak stress, in GPa", "methods_and_checks": ["The ideal strength is the first peak of the true stress against the engineering strain, along a path that keeps the cell's periodicity and the symmetry that the load leaves. It is an upper bound for a crystal with no defects, and real ones usually fail far below it. Each functional followed its own path in VASP 6.6.1 (a patched build). On the cases calculated so far, the main method missed its check against published measurements, most of them taken from abstracts or at second hand: the limit in tension should be at least the strength of the best whiskers, nanowires and sheets, and was 2.4 times that at the median of 31 axes. But it was over 10% below in 5, mostly fcc metals along [1 1 0], whose measurements are themselves doubtful. Over all, the order was right in 84% of the pairs whose measurements differ by over 30%."], "members": [{"member": "MAX-phase Ti2AlC", "r2SCAN": 33.6, "PBEsol": 31.9, "RPBE": 29.8}, {"member": "MAX-phase Ti2AlN", "note": "In r²SCAN the path becomes unstable at about 18.6% strain and 31.4 GPa, which is 91% of its highest stress, by a soft phonon at q = (0, 0.5, 0). Beyond that the crystal would leave this path. It may fail there, or turn into a less symmetric form that carries more, which wasn't followed.", "r2SCAN": 34.7, "PBEsol": 34.9, "RPBE": 30.4}, {"member": "MAX-phase V2AlC", "note": "In r²SCAN the path becomes unstable at very roughly 17.7% strain and 32.0 GPa, which is 93% of its highest stress, by a long elastic wave that runs along about (0, -1, 0) in x, y and z and moves the atoms along (0, 0, 1). The tests place it only between 31.8 and 33.4 GPa. Beyond that the crystal would leave this path. It may fail there, or turn into a less symmetric form that carries more, which wasn't followed. At the highest stress, r²SCAN has a state with moments of up to 0.32 μB that is 4.3 meV an atom lower. On the same structure its stress is about 31.8 GPa, against 34.2 without spin.", "r2SCAN": 34.2, "PBEsol": 33.9, "RPBE": 30.8}], "agreement": {"margin": 0.2, "all methods": {"on_each_member's_sign": {"agree": 3, "disagree": 0}, "on_each_pair's_order": {"agree": 2, "disagree": 1}}, "PBEsol against r2SCAN": {"on_each_member's_sign": {"agree": 3, "disagree": 0}, "on_each_pair's_order": {"agree": 3, "disagree": 0}, "mean_difference": -0.6, "mean_absolute_difference_as_percent_of_the_mean_size": 2.1, "mean_absolute_difference_in_changes_between_members_as_percent_of_their_mean_size": 172.7}, "RPBE against r2SCAN": {"on_each_member's_sign": {"agree": 3, "disagree": 0}, "on_each_pair's_order": {"agree": 2, "disagree": 1}, "mean_difference": -3.83, "mean_absolute_difference_as_percent_of_the_mean_size": 11.2, "mean_absolute_difference_in_changes_between_members_as_percent_of_their_mean_size": 81.8}}}, {"quantity": "the strain at the peak, in per cent", "methods_and_checks": ["The ideal strength is the first peak of the true stress against the engineering strain, along a path that keeps the cell's periodicity and the symmetry that the load leaves. It is an upper bound for a crystal with no defects, and real ones usually fail far below it. Each functional followed its own path in VASP 6.6.1 (a patched build). On the cases calculated so far, the main method missed its check against published measurements, most of them taken from abstracts or at second hand: the limit in tension should be at least the strength of the best whiskers, nanowires and sheets, and was 2.4 times that at the median of 31 axes. But it was over 10% below in 5, mostly fcc metals along [1 1 0], whose measurements are themselves doubtful. Over all, the order was right in 84% of the pairs whose measurements differ by over 30%."], "members": [{"member": "MAX-phase Ti2AlC", "r2SCAN": 20.0, "PBEsol": 20.0, "RPBE": 20.0}, {"member": "MAX-phase Ti2AlN", "note": "In r²SCAN the path becomes unstable at about 18.6% strain and 31.4 GPa, which is 91% of its highest stress, by a soft phonon at q = (0, 0.5, 0). Beyond that the crystal would leave this path. It may fail there, or turn into a less symmetric form that carries more, which wasn't followed.", "r2SCAN": 25.0, "PBEsol": 25.0, "RPBE": 25.0}, {"member": "MAX-phase V2AlC", "note": "In r²SCAN the path becomes unstable at very roughly 17.7% strain and 32.0 GPa, which is 93% of its highest stress, by a long elastic wave that runs along about (0, -1, 0) in x, y and z and moves the atoms along (0, 0, 1). The tests place it only between 31.8 and 33.4 GPa. Beyond that the crystal would leave this path. It may fail there, or turn into a less symmetric form that carries more, which wasn't followed. At the highest stress, r²SCAN has a state with moments of up to 0.32 μB that is 4.3 meV an atom lower. On the same structure its stress is about 31.8 GPa, against 34.2 without spin.", "r2SCAN": 22.5, "PBEsol": 22.5, "RPBE": 24.1}], "agreement": {"margin": 2.0, "all methods": {"on_each_member's_sign": {"agree": 3, "disagree": 0}, "on_each_pair's_order": {"agree": 2, "disagree": 0, "too_close_to_tell": 1}}, "PBEsol against r2SCAN": {"on_each_member's_sign": {"agree": 3, "disagree": 0}, "on_each_pair's_order": {"agree": 3, "disagree": 0}, "mean_difference": 0.0, "mean_absolute_difference_as_percent_of_the_mean_size": 0.0, "mean_absolute_difference_in_changes_between_members_as_percent_of_their_mean_size": 0.0}, "RPBE against r2SCAN": {"on_each_member's_sign": {"agree": 3, "disagree": 0}, "on_each_pair's_order": {"agree": 2, "disagree": 0, "too_close_to_tell": 1}, "mean_difference": 0.533, "mean_absolute_difference_as_percent_of_the_mean_size": 2.4, "mean_absolute_difference_in_changes_between_members_as_percent_of_their_mean_size": 32.0}}}]}